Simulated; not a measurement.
{"formula": "RuOF3", "space_group": "P2_12_12_1", "property": "magnetic ground state among collinear orders", "method": {"name": "r²SCAN", "program": "dft", "known_error": "On insulators without a U in our tests, it told rightly whether a magnet has a net moment or is an antiferromagnet in 124 of 135, missed measured ordered moments by 0.4 μB on average, and gave an order to 9 of 22 that really have none. Its competing phases and elements may have used one too. Put on one zero, their energies agreed within 0.13 meV per atom in nine of ten, but about one magnetic run in fifty ended in another state."}, "notes": ["The moments are spins alone, and a site's is that within a sphere whose radius is about 0.4 of its atom's shortest bond. That holds only a third to three quarters of a 4d or 5d ion's spin.", "A label such as F1 counts that element's sites, in the structure's order."], "caution": "Some of these results are doubtful; see the notes after them.", "structure": {"cell": {"a": 4.95, "b": 5.409, "c": 8.999}, "sites": [["Ru", "4a", 0.1444, 0.1319, 0.1419], ["O", "4a", 0.0161, 0.4042, 0.2432], ["F", "4a", 0.0351, 0.8699, 0.7439], ["F", "4a", 0.18, 0.6361, 0.4956], ["F", "4a", 0.2221, 0.1111, 0.5179]], "relaxed_in": "r²SCAN", "starting_structure": "a guess, made by putting other elements into another crystal's structure, and relaxing or resizing it with learned potentials"}, "values": {"magnetic_order": "antiferromagnetic", "kind_of_order_is_decided_in_this_method": true, "net_moment_μB_per_formula_unit": 0.0, "site_moments_μB": {"Ru": [1.07, -1.07], "O": [0.09, -0.09], "F1": [0.1, -0.1], "F3": [0.12, -0.12]}, "list_of_orders": [{"order": "the ground state's order (spins opposed in all of the Ru–Ru pairs at 3.63 Å and all at 3.78 Å)", "energy_meV_per_magnetic_atom": -226}, {"order": "spins opposed in all of the Ru–Ru pairs at 3.63 Å and half at 3.78 Å", "energy_meV_per_magnetic_atom": -222}, {"order": "spins opposed in all of the Ru–Ru pairs at 3.63 Å and none at 3.78 Å", "energy_meV_per_magnetic_atom": -219}, {"order": "no moments", "energy_meV_per_magnetic_atom": 0}]}, "ground_state": {"method": "r²SCAN", "program": "dft", "energy_above_hull_meV_per_atom": 0}, "notes_on_the_results": {"notes": ["By their coarse meshes of k-points, the list's energies can be several meV off.", "Spins are opposed in all of the Ru–Ru pairs at 3.63 Å and in all at 3.78 Å. The spins form alternating (001) layers, 1.9 to 2.6 Å apart. The pairs that O bridges at over 140° are Ru–O–Ru at 3.63 Å (170°), all opposed.", "This is the lowest state found from 23 collinear starts. The list's distances and energies, per Ru, are from rougher runs with fewer k-points, on one structure close to the final one. With the two compared states relaxed and with the full k-points, this state lies 188 meV per Ru below the state without moments. In the list, the state at 0 is a metal.", "Without a U, the gap in r²SCAN of a compound with moments on an open d shell can be several times too narrow.", "The ground state leaves out spin–orbit coupling, which is strong on Ru, and can change or remove the moments, and with them the order and any gap."]}}